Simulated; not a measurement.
{"property": "how strain changes a point defect's energies", "host": "α-Al2O3", "formula": "Al2O3", "defect": "Cl on a site of O paired with an interstitial H", "symbol": "Cl_O–H_i", "method": "Plane-wave PAW DFT, in a supercell of 190 sites with one k-point away from Γ, Gaussian smearing of 0.01 eV and no symmetry, at 0 K and without vibrations, dispersion or spin–orbit coupling. Each charge starts from its own lowest site, structure and spin, which a search of many sites, rebonded shapes and random moves had found in r²SCAN and HSE06, without strain and with an older build. HSE06 relaxed the atoms to 0.005 eV/Å without strain, and to 0.01 at each strain of the series. DD-r²SCAN and r²SCAN each moved the atoms again, without strain. Each method has its own lattice and elastic constants, and its cutoff's middle is 510 eV in HSE06, 570 eV in DD-r²SCAN and 570 eV in r²SCAN. DD-r²SCAN is a dielectric-dependent global hybrid on r²SCAN, whose 32.2% of exact exchange is the inverse of r²SCAN's optical permittivity. G₀W₀ gives only the slope of the host's gap, on r²SCAN's orbitals and lattice and among 4×4×4 k-points. Each relaxed cell was searched for lower electronic states. A strained one starts from the unstrained structure and magnetic order, so another form may come lower under strain. Dipoles come from the stress less the perfect supercell's, averaged over the defect's own symmetry. Charged formation energies have Kumagai and Oba's correction, with r²SCAN's static permittivity and its slope in the strain. Their dipoles take the band edge's own slope, in place of the program's estimated offset.", "known_error": "Against measurements, and as a share of their mean size, HSE06 missed the volumes of 12 dopants in Si, Ge, GaAs and diamond by 20% on average, the pressure shifts of 16 levels in Si, Ge, GaAs and InP by 19%, and the traceless dipoles of 6 defects in Si and diamond by 26%, with every clear sign right. Most of those levels' shifts are largely the band's own. No other host was checked, and so no oxide or nitride.", "definitions": "Strain and stress are positive in tension. The conventional cell's a lies along x and its b in the plane of x and y, and tensors are listed as xx, yy, zz, yz, xz and xy. The elastic dipole is minus the formation energy's slope in the strain, with the atoms' chemical potentials fixed. The relaxation volume is that energy's slope in the pressure, where 1 Å³ is 6.24 meV/GPa. It's the crystal's change of volume at a fixed number of sites. An atom's listed neighbours are only its nearest, and may leave out bonds that are over about a tenth longer. A charged defect's values depend on where its electrons go, and have the Fermi level tied to the valence band's top unless they name the conduction band. Where a strain splits either edge, dipoles and slopes take its mean, while the series takes the highest valence state and the lowest conduction one. Under biaxial strain the crystal is a film on the named plane with a free face, and under uniaxial stress a bar along the named direction with free sides, both by linear elasticity. Slopes are for the printed orientation under each equivalent plane or direction. The series takes at each sign the one that lowers the energy most, as if the defect could turn. Each charge is oriented and turned by itself, so the difference of two charges' printed slopes needn't be a level's. The values hold only for the printed form and its copies under the host's symmetry. Any form on an unlike site or along an unlike bond wasn't strained, though it can lie close in energy and have slopes of the other sign.", "notes": ["By the search it can also take the charge +3, at which it wasn't strained."], "host_crystal": {"space_group": "R-3c", "a_b_c_Å": {"HSE06": [4.753, 4.753, 12.98], "DD-r²SCAN": [4.719, 4.719, 12.89], "r²SCAN": [4.759, 4.759, 12.996]}, "volume_per_atom_Å3": {"HSE06": 8.46, "DD-r²SCAN": 8.29, "r²SCAN": 8.5}, "bulk_modulus_GPa": {"HSE06": 258, "DD-r²SCAN": 277, "r²SCAN": 255}, "elastic_constants_in_HSE06_GPa": {"C11": 500, "C12": 166, "C13": 121, "C14": 21, "C24": -21, "C33": 503, "C44": 150, "C56": 21, "C66": 167}, "band_gap_eV": {"HSE06": 8.17, "DD-r²SCAN": 10.51, "r²SCAN": 7.15}, "gap_under_pressure_meV_per_GPa": {"HSE06": 51.3, "DD-r²SCAN": 50.2, "r²SCAN": 49.6, "G₀W₀": 56.8}, "dipole_to_add_per_unit_charge_for_the_conduction_band_in_HSE06_eV": [17.6, 17.6, 5.3, 0.0, 0.0, 0.0]}, "states": [{"charge": 2, "net_spin_μB": 0, "structure_in_HSE06": {"point_group_within_0.1_Å": "1", "in_words": "One H lies between the sites, with 1 O at 0.98 Å. One Cl has 3 Al at 2.13 to 2.23 Å, and lies 0.16 Å from a site of O, which in the perfect crystal has 4 neighbours at a mean 1.91 Å. One Al lies between the sites, with 3 O at 1.81 Å, 3 O at 2.00 to 2.10 Å and 1 Al at 2.51 Å. A site of Al, which in the perfect crystal has 6 neighbours at a mean 1.91 Å, is empty, with 5 O at 1.82 to 2.15 Å and 1 Cl at 1.86 Å from its middle.", "nearest_atoms_Å": ["Al -0.23 0.06 1.60", "H -0.10 -1.29 -0.54", "Cl 0.55 1.22 -1.12", "O 0.51 -1.41 -1.30", "O -1.07 -1.38 0.89", "O 1.47 -0.10 0.99", "O -1.00 1.58 1.01", "O -1.72 0.07 2.94", "O 0.60 1.29 2.98", "O 0.48 -1.35 2.98", "Al -0.33 2.97 -0.28", "Al 2.37 1.40 -2.23", "O -1.75 -0.05 -1.44", "Al -0.34 -0.08 -2.69", "Al -0.22 0.00 4.11"]}, "Bader_charges_and_volumes_in_HSE06": "H +0.63 e and 1.2 Å³; Cl -0.88 e and 17.2 Å³; Al +2.58 e and 3.2 Å³; the perfect host's Al +2.59 e and 3.1 Å³; the perfect host's O -1.72 e and 12.0 Å³", "elastic_dipole_eV": {"HSE06": [18.2, 18.8, 41.7, 7.3, -0.3, -2.8], "DD-r²SCAN": [19.2, 19.9, 43.5, 7.7, -0.5, -2.9], "r²SCAN": [18.5, 19.0, 42.1, 7.2, -0.3, -2.8]}, "relaxation_volume_Å3": {"HSE06": 16.7, "DD-r²SCAN": 16.3, "r²SCAN": 16.9}, "relaxation_volume_with_the_Fermi_level_at_the_conduction_band_Å3": {"HSE06": 33.1, "DD-r²SCAN": 32.4, "r²SCAN": 32.9}, "slopes_of_the_formation_energy": {"meV_per_%_of_biaxial_strain": {"(0 0 1)": {"HSE06": -168, "DD-r²SCAN": -181, "r²SCAN": -176}}, "meV_per_%_of_strain_under_uniaxial_stress": {"[1 0 0]": {"HSE06": -42, "DD-r²SCAN": -46, "r²SCAN": -45}, "[0 1 0]": {"HSE06": -99, "DD-r²SCAN": -105, "r²SCAN": -102}, "[1 1 0]": {"HSE06": -37, "DD-r²SCAN": -41, "r²SCAN": -39}}}}, {"charge": 0, "net_spin_μB": 0, "structure_in_HSE06": {"point_group_within_0.1_Å": "1", "in_words": "One H lies between the sites, with 2 Al at 1.54 to 1.64 Å. One Cl has 4 Al at 2.14 to 2.37 Å, and lies on a site of O, which in the perfect crystal has 4 neighbours at a mean 1.91 Å. The host's other largest moves are Al by 0.50 Å, Al by 0.36 Å and Al by 0.31 Å.", "nearest_atoms_Å": ["H 0.37 -0.69 -1.64", "Cl -0.37 0.69 1.64", "Al 0.37 -0.74 -0.10", "Al 0.40 -0.68 -3.28", "Al 0.51 2.32 2.72", "Al -2.30 0.73 0.72", "Al 0.49 -0.78 3.09"]}, "Bader_charges_and_volumes_in_HSE06": "H -0.79 e and 5.1 Å³; Cl -0.93 e and 16.5 Å³", "elastic_dipole_eV": {"HSE06": [31.7, 28.4, 19.3, 2.3, 7.8, 0.2], "DD-r²SCAN": [33.7, 30.1, 20.4, 2.4, 8.3, 0.2], "r²SCAN": [32.0, 28.6, 19.4, 2.2, 7.8, 0.2]}, "relaxation_volume_Å3": {"HSE06": 16.3, "DD-r²SCAN": 16.1, "r²SCAN": 16.6}, "slopes_of_the_formation_energy": {"meV_per_%_of_biaxial_strain": {"(0 0 1)": {"HSE06": -508, "DD-r²SCAN": -540, "r²SCAN": -514}}, "meV_per_%_of_strain_under_uniaxial_stress": {"[1 0 0]": {"HSE06": -195, "DD-r²SCAN": -209, "r²SCAN": -199}, "[0 1 0]": {"HSE06": -180, "DD-r²SCAN": -192, "r²SCAN": -182}, "[1 1 0]": {"HSE06": -159, "DD-r²SCAN": -170, "r²SCAN": -162}}}}], "levels": [{"transition": "(+2/0)", "above_the_valence_band_eV": {"HSE06": 5.21, "DD-r²SCAN": 6.34, "r²SCAN": 4.33}, "growth_of_its_distance_from_the_valence_band_meV_per_GPa": {"HSE06": -1, "DD-r²SCAN": 0, "r²SCAN": -1}, "growth_of_its_distance_from_the_conduction_band_meV_per_GPa": {"HSE06": 52, "DD-r²SCAN": 51, "r²SCAN": 51}}], "agreement_of_the_methods": "Each of the defect's volumes and slopes has 3 methods. Of the 12 that aren't close to zero, they agree on every sign, and their range is a median 6% of the largest size.", "series_in_HSE06": {"hydrostatic_pressure": {"volume_change_%": [-1.5, 0.0, 1.5], "pressure_GPa": [3.99, 0.0, -3.74], "band_gap_eV": [8.369, 8.17, 7.973], "charge_+2": {"change_in_formation_energy_meV": [403, 0, -398], "the_same_at_the_conduction_band_meV": [801, 0, -792], "mean_distance_from_H_to_its_1_nearest_O_Å": [0.981, 0.981, 0.98], "mean_distance_from_Cl_to_its_3_nearest_Al_Å": [2.153, 2.165, 2.177]}, "charge_0": {"change_in_formation_energy_meV": [396, 0, -391], "mean_distance_from_H_to_its_2_nearest_Al_Å": [1.59, 1.589, 1.587], "mean_distance_from_Cl_to_its_4_nearest_Al_Å": [2.208, 2.222, 2.237]}, "(+2/0)_above_the_valence_band_eV": [5.21, 5.214, 5.217]}, "biaxial_strain_on_(0 0 1)": {"strain_%": [-2.0, -1.0, 0.0, 1.0, 2.0], "stress_GPa": [-13.01, -6.29, 0.0, 5.88, 11.37], "volume_change_per_unit_strain": 1.52, "band_gap_eV": [8.594, 8.408, 8.17, 7.843, 7.519], "rise_of_the_valence_top_beyond_its_mean_slope_meV": [222, 88, 0, -2, -6], "charge_+2": {"change_in_formation_energy_meV": [786, 343, 0, -166, -334], "the_same_at_the_conduction_band_meV": [1634, 819, 0, -820, -1635], "mean_distance_from_H_to_its_1_nearest_O_Å": [0.979, 0.98, 0.981, 0.982, 0.983], "mean_distance_from_Cl_to_its_3_nearest_Al_Å": [2.142, 2.154, 2.165, 2.177, 2.19]}, "charge_0": {"change_in_formation_energy_meV": [1034, 512, 0, -504, -1000], "mean_distance_from_H_to_its_2_nearest_Al_Å": [1.603, 1.594, 1.589, 1.585, 1.581], "mean_distance_from_Cl_to_its_4_nearest_Al_Å": [2.201, 2.212, 2.222, 2.234, 2.245]}, "(+2/0)_above_the_valence_band_eV": [5.338, 5.298, 5.214, 5.045, 4.88]}, "uniaxial_stress_along_[1 0 0]_unless_another_is_named": {"strain_%": [-1.0, 0.0, 1.0], "stress_GPa": [-4.3, 0.0, 4.23], "volume_change_per_unit_strain": 0.53, "band_gap_eV": [8.242, 8.17, 8.053], "rise_of_the_valence_top_beyond_its_mean_slope_meV": [40, 0, 0], "charge_+2": {"direction": ["[1 1 0]", null, "[0 1 0]"], "change_in_formation_energy_meV": [116, 0, -98], "the_same_at_the_conduction_band_meV": [260, 0, -332], "mean_distance_from_H_to_its_1_nearest_O_Å": [0.981, 0.981, 0.981], "mean_distance_from_Cl_to_its_3_nearest_Al_Å": [2.161, 2.165, 2.172]}, "charge_0": {"direction": ["[1 1 0]", null, "[1 0 0]"], "change_in_formation_energy_meV": [158, 0, -195], "mean_distance_from_H_to_its_2_nearest_Al_Å": [1.59, 1.589, 1.584], "mean_distance_from_Cl_to_its_4_nearest_Al_Å": [2.22, 2.222, 2.226]}, "(+2/0)_above_the_valence_band_eV": [5.235, 5.214, 5.166]}}, "run_times": ["HSE06 relaxation and search for lower states of the perfect supercell, in the DFT code (190 atoms): 35 s on one H200.", "HSE06 relaxation and search for lower states, in the DFT code, 2 runs (191 atoms): 24 to 31 s each on one H200.", "HSE06 relaxations and searches for lower states under strain of the perfect supercell, in the DFT code (190 atoms): 43 s on one H100.", "HSE06 relaxations and searches for lower states under strain of the perfect supercell, in the DFT code, 4 runs (190 atoms): 38 to 74 s each on one H200.", "HSE06 relaxations and searches for lower states under strain, in the DFT code, 2 runs (191 atoms): 141 to 157 s each on one H200.", "DD-r²SCAN relaxation and search for lower states of the perfect supercell, in the DFT code (190 atoms): 36 s on one H200.", "DD-r²SCAN relaxation and search for lower states, in the DFT code, 2 runs (191 atoms): 33 s each on one H200.", "r²SCAN relaxation and search for lower states of the perfect supercell, in the DFT code (190 atoms): 118 s on 8 vCPUs (AMD EPYC).", "r²SCAN relaxation and search for lower states, in the DFT code, 2 runs (191 atoms): 127 to 319 s each on 8 vCPUs (Intel Xeon)."]}